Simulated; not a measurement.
{"property": "energy of a planar fault", "host": "Ta", "host_structure": "bcc", "fault": "coherent twin boundary on (1 1 2)", "condition": "+2% of biaxial strain", "series": ["The coherent twin boundary on (1 1 2) in bcc Ta, by biaxial strain"], "definition": "The energy is the excess over the perfect crystal, for each unit of the fault's area. The crystal is mirrored across the boundary. As it relaxed, its two sides moved 0.5 Å sideways from the ideal structure's. The strain lies in the fault's plane, and the crystal is free along the normal.", "method": "r²SCAN, with plane waves and PAW, in a periodic cell of 26 atoms with no vacuum, and two boundaries in its 34 Å. Its structure was searched for in the unstrained neutral crystal. The learned potential PET-MAD relaxed 32 shaken starts, of which 24 covered the two sides' translations, and 4 in cells doubled in the plane. r²SCAN relaxed the ideal structure, the potential's lowest and a shake of the best, with the atoms and the cell's third vector free. No atom was added or removed. The best was then shaken and relaxed again with the biaxial strain, so a quite different form that this favours would be missed. The plane waves faded out smoothly about a cutoff of 330 eV, with Gaussian smearing of 0.2 eV, and energies are taken to zero width. It was relaxed on 14×9×2 k-points, and its energy is on 28×17×3. The DFT code's search for lower electronic states ran on each final structure, and included magnetic ones. PBEsol, RPBE and LDA repeated it as single points on r²SCAN's structures, at 300, 300 and 300 eV. The structures were scaled by 0.993 for PBEsol, 1.010 for RPBE and 0.984 for LDA, which brings the pure host to that functional's own volume. There is no spin–orbit coupling, and no vibration or temperature. Neighbours are listed out to 3.49 Å, or to 1.22 times the nearest one's distance if that is more.", "known_errors": "Boundaries of this sort haven't been checked against measurements. Cells half as long again moved 14 faults' energies by 1.2 mJ/m² (0.5%) on average, and at most by 9 (2.5%). A search with about three times the starts changed none of 19 boundaries drawn at random. A metal's expansion is an estimate, corrected by the finer mesh's stress and a guessed stiffness, and can differ by 0.05 Å from its relaxed structure's. The effect of strain or of carriers hasn't been checked against measurements.", "fault_energy_mJ_per_m2": {"r2SCAN": 248, "PBEsol": 258, "RPBE": 234, "LDA": 263}, "agreement": "The methods agree on the sign. They span 29, or 12% of their mean size.", "at_the_fault_r2SCAN": {"energy_for_each_cell_of_the_plane_meV": 215.5, "area_of_that_cell_ang2": 13.92, "on_the_coarser_mesh_mJ_per_m2": 241, "expansion_along_the_normal_ang": 0.04, "nearest_inequivalent_atoms": [{"element": "Ta", "height_ang": -4.64, "neighbours_ang": "1 Ta at 2.779, 1 Ta at 2.817, 4 Ta at 2.896, 2 Ta at 2.919, 1 Ta at 3.244, 1 Ta at 3.284, 4 Ta at 3.346", "bader_charge_e": 0.02}, {"element": "Ta", "height_ang": -3.31, "neighbours_ang": "1 Ta at 2.814, 1 Ta at 2.862, 2 Ta at 2.870, 2 Ta at 2.897, 2 Ta at 2.919, 1 Ta at 3.228, 1 Ta at 3.288, 2 Ta at 3.338, 2 Ta at 3.348", "bader_charge_e": 0.01}, {"element": "Ta", "height_ang": -2.04, "neighbours_ang": "1 Ta at 2.760, 1 Ta at 2.779, 2 Ta at 2.870, 2 Ta at 2.889, 2 Ta at 2.919, 1 Ta at 3.244, 2 Ta at 3.338, 2 Ta at 3.425", "bader_charge_e": -0.06}, {"element": "Ta", "height_ang": -0.66, "neighbours_ang": "1 Ta at 2.758, 1 Ta at 2.862, 2 Ta at 2.889, 2 Ta at 2.919, 2 Ta at 3.089, 2 Ta at 3.095, 1 Ta at 3.228, 2 Ta at 3.425", "bader_charge_e": 0.03}, {"element": "Ta", "height_ang": 0.66, "neighbours_ang": "1 Ta at 2.760, 1 Ta at 2.862, 2 Ta at 2.891, 2 Ta at 2.919, 2 Ta at 3.089, 2 Ta at 3.095, 1 Ta at 3.230, 2 Ta at 3.424", "bader_charge_e": 0.03}]}, "perfect_crystal_r2SCAN": {"space_group": "Im-3m (229)", "unstrained_cell_to_which_the_indices_refer": {"a_ang": 3.305, "b_ang": 3.305, "c_ang": 3.305, "alpha": 90.0, "beta": 90.0, "gamma": 90.0}, "bulk_modulus_at_fixed_shape_and_sites_GPa": 200, "stress_xx_yy_zz_GPa_tension_positive": [5.0, 4.7, 0.0], "atoms": [{"element": "Ta", "neighbours_ang": "2 Ta at 2.819, 4 Ta at 2.891, 2 Ta at 2.919, 2 Ta at 3.271, 4 Ta at 3.353", "bader_charge_e": 0.0}]}, "structure_r2SCAN": {"space_group": "Pmn2_1 (31)", "cell_ang": [[2.919, 0.0, 0.0], [0.0, 4.767, 0.0], [0.0, 0.0, 34.394]], "atoms_ang": ["Ta 0.493 2.382 0.639", "Ta 2.453 -0.002 1.956", "Ta 1.484 2.382 3.281", "Ta 0.505 -0.002 4.600", "Ta 2.447 2.382 5.925", "Ta 1.485 -0.002 7.200", "Ta 0.605 2.382 8.576", "Ta 2.071 -0.002 9.897", "Ta 0.035 2.382 11.274", "Ta 0.996 -0.002 12.549", "Ta 1.974 2.382 13.873", "Ta 0.033 -0.002 15.193", "Ta 1.003 2.382 16.518", "Ta 1.962 -0.002 17.835", "Ta 0.003 2.382 19.152", "Ta 0.972 -0.002 20.478", "Ta 1.950 2.382 21.797", "Ta 0.008 -0.002 23.121", "Ta 0.970 2.382 24.397", "Ta 1.850 -0.002 25.772", "Ta 0.384 2.382 27.094", "Ta 2.421 -0.002 28.471", "Ta 1.459 2.382 29.746", "Ta 0.482 -0.002 31.070", "Ta 2.422 2.382 32.389", "Ta 1.453 -0.002 33.715"]}, "run_times": ["r²SCAN relaxation of the perfect crystal, in the DFT code (1 atoms): 18 s on 8 vCPUs (AMD EPYC).", "a search of a boundary's structures on the learned potential PET-MAD (26 atoms): 58 s on 16 vCPUs (AMD EPYC).", "r²SCAN relaxation of a fault, with single points of it and of the perfect crystal, in the DFT code, in which at least one calculation stopped for want of memory (26 atoms): 2,275 s on 16 vCPUs (AMD EPYC).", "r²SCAN relaxation of a fault under its strain or carriers, with single points of it and of the perfect crystal, in the DFT code (26 atoms): 1,774 s on 16 vCPUs (Intel Xeon).", "PBEsol search for the perfect crystal's volume, in the DFT code (1 atoms): 7 s on 8 vCPUs (AMD EPYC).", "PBEsol single points on r²SCAN's structures, in the DFT code (26 atoms): 639 s on 16 vCPUs (Intel Xeon).", "RPBE search for the perfect crystal's volume, in the DFT code (1 atoms): 6 s on 8 vCPUs (AMD EPYC).", "RPBE single points on r²SCAN's structures, in the DFT code (26 atoms): 1,013 s on 16 vCPUs (Intel Xeon).", "LDA search for the perfect crystal's volume, in the DFT code (1 atoms): 16 s on 8 vCPUs (Intel Xeon).", "LDA single points on r²SCAN's structures, in the DFT code (26 atoms): 370 s on 16 vCPUs (AMD EPYC)."]}